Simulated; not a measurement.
{"series": "Selective deposition: HfCl₄ [hafnium tetrachloride] on a layer of AcOH [acetic acid] on each surface", "what_changes": "the surface", "about": "These values are gathered from the members' own records, and the series may have further members that aren't given here. A pair of members is compared in the methods that have both. The methods disagree on it if two put it in opposite orders, each by more than any stated margin, and it's otherwise too close to tell if one is within that margin. Signs are counted likewise. A percentage is null where the mean size is within the margin. Agreement between methods doesn't show that they're right.", "quantities": [{"quantity": "the whole precursor's adsorption energy on the full layer, in eV", "methods_and_checks": ["Plane-wave PAW DFT on slabs in the DFT code. Learned potentials proposed the structures, r²SCAN+rVV10 converged them, and any other method is a single point on those. Energies have no zero-point terms. Each member has the fastest of its searched reactions, by transition-state theory at 250 °C and 10 Pa, so the sort can change along the series. A product can fall back until its by-product leaves, or until a further step uses it up, which is assumed to take a second. An H atom that splits off an arriving molecule on a metal is assumed not to return. The layer is one packing in a small periodic cell, on an ideal slab, and a missing molecule repeats in every cell. A real layer has a range of gaps, and boundaries and dirt, and can spread aside to make room. A co-reactant can also change it, as by hydrolysing a silane's remaining ligands. So these numbers don't say whether a real film grows. No barrier in a layer has been checked against a measurement. Forty cases on layers were searched again, from another seed and with twice the effort. In r²SCAN+rVV10, 76 bound states moved by 0.06 eV on average (5% of the binding), and three were lower by 0.2 to 0.9 eV. 126 reactions' tops moved by 0.15 eV (13% of their mean distance from the gas's level): 12 were lower by 0.2 to 1.3 eV, and 14 higher by 0.2 to 1.0. So the fastest rate at 250 °C moved over a hundredfold on 17 of 75 faces. Both searches share their potentials and their rules for sites, and can miss the same path. These are calculated steps on ideal slabs, and no forecast of whether or where a film grows, even where the methods agree. A rule that we built on such steps called 22 of 50 published cases of selective deposition rightly (44%), where always saying “no selectivity” gets 25."], "members": [{"member": "Cu₂O(100) with 5.6 bridging OH per nm² (a model of copper's native oxide)", "r²SCAN+rVV10": -1.84, "rev-vdW-DF2": -1.35, "optB88-vdW": -1.64, "HSE06-D3(BJ)": -1.96}, {"member": "a disordered RuO₂ layer on Ru(0001), with 3.8 OH per nm² (a model of ruthenium's native oxide)", "r²SCAN+rVV10": -2.11, "rev-vdW-DF2": -1.6, "optB88-vdW": -1.88}, {"member": "amorphous Al₂O₃ with 7.2 OH per nm²", "r²SCAN+rVV10": -1.88, "rev-vdW-DF2": -1.5, "optB88-vdW": -1.75, "HSE06-D3(BJ)": -1.84, "ωB97M-V": -2.04}, {"member": "amorphous HfO₂ with 6.7 OH per nm²", "r²SCAN+rVV10": -1.57, "rev-vdW-DF2": -1.36, "optB88-vdW": -1.55, "HSE06-D3(BJ)": -1.67, "ωB97M-V": -1.66}, {"member": "amorphous MoO₃ with 4.1 OH per nm² (a model of molybdenum's native oxide)", "r²SCAN+rVV10": -1.41, "rev-vdW-DF2": -1.02, "optB88-vdW": -1.25, "HSE06-D3(BJ)": -1.05, "ωB97M-V": -1.3}, {"member": "amorphous SiO₂ with 4.1 OH per nm²", "r²SCAN+rVV10": -1.36, "rev-vdW-DF2": -1.12, "optB88-vdW": -1.37, "HSE06-D3(BJ)": -1.37, "ωB97M-V": -1.45}, {"member": "amorphous Si₃N₄ with 4.3 NH₂ and 4.3 NH per nm²", "r²SCAN+rVV10": -1.8, "rev-vdW-DF2": -1.51, "optB88-vdW": -1.75, "HSE06-D3(BJ)": -1.82, "ωB97M-V": -1.95}, {"member": "amorphous Ta₂O₅ with 4.7 OH per nm²", "r²SCAN+rVV10": -1.78, "rev-vdW-DF2": -1.53, "optB88-vdW": -1.81, "HSE06-D3(BJ)": -1.96, "ωB97M-V": -1.89}, {"member": "amorphous WO₃ with 4.1 OH per nm² (a model of tungsten's native oxide)", "r²SCAN+rVV10": -1.44, "rev-vdW-DF2": -1.14, "optB88-vdW": -1.43, "HSE06-D3(BJ)": -1.46, "ωB97M-V": -1.57}, {"member": "bare C54-TiSi₂(001)", "r²SCAN+rVV10": -1.64, "rev-vdW-DF2": -1.44, "optB88-vdW": -1.66}, {"member": "bare Co(0001)", "r²SCAN+rVV10": -0.36, "rev-vdW-DF2": -0.29, "optB88-vdW": -0.45}, {"member": "bare Cu(111)", "r²SCAN+rVV10": -1.05, "rev-vdW-DF2": -0.76, "optB88-vdW": -0.94}, {"member": "bare Mo(110)", "r²SCAN+rVV10": -1.83, "rev-vdW-DF2": -1.43, "optB88-vdW": -1.68}, {"member": "bare Ru(0001)", "r²SCAN+rVV10": -0.37, "rev-vdW-DF2": -0.31, "optB88-vdW": -0.47}, {"member": "bare TiN(100)", "r²SCAN+rVV10": -0.39, "rev-vdW-DF2": -0.28, "optB88-vdW": -0.49}, {"member": "bare W(110)", "r²SCAN+rVV10": -1.03, "rev-vdW-DF2": -0.8, "optB88-vdW": -1.0}, {"member": "methylated amorphous SiO₂ (a model of SiOCH), with 2.8 Si–CH₃ and 1.4 OH per nm²", "r²SCAN+rVV10": -0.99, "rev-vdW-DF2": -0.88, "HSE06-D3(BJ)": -1.15, "ωB97M-V": -1.06}]}, {"quantity": "the whole precursor's adsorption energy on the layer with one molecule missing, in eV"}, {"quantity": "the energy of the fastest reaction's top on the layer with one molecule missing, from the reactants, in eV"}, {"quantity": "the energy of the fastest reaction's top on the full layer, from the reactants, in eV"}]}